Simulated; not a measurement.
{"material": "amorphous Si₈₃Al₁₇ oxide", "family": "silicate, aluminate and oxynitride glasses", "design": {"Al": 17, "Mg": 0, "Sr": 0, "La": 0, "Y": 0, "Sc": 0, "Ta": 0, "Ti": 0, "nitrogen": 0}, "nominal_atomic_percent": {"Si": 28.47, "Al": 5.83, "O": 65.69}, "method": "One small cell of this glass, which a learned potential quenched from the melt. r²SCAN in the DFT code relaxed the atoms without spin, in a cell whose volume the potential had set, and HSE06 was run on the result. A gap lies between a cell's highest filled and lowest empty levels at Γ, so tail and defect states count. The formation energy is from the elements' crystals and O₂ and N₂ molecules, with no correction. The quench is many orders of magnitude faster than any real melt's, and the glass has no hydrogen or pores, so a deposited film may be denser or lighter. This composition may crystallise or unmix when it is really melted.", "check_against_measurements": "None of these values has been checked against measurements.", "atoms_in_the_cell": {"Al": 6, "O": 53, "Si": 22}, "shows_crystalline_order": false, "formation_energy_ev_per_atom": -2.909, "r2scan_gap_ev": 4.651, "hse06_gap_ev": 5.739, "relaxation": {"converged": true, "steps": 6, "energy_change_ev": -0.117, "largest_force_left_ev_per_angstrom": 0.019}, "structure_from_the_learned_potential": {"cubic_cell_side_angstrom": 10.587, "positions_angstrom": {"Al": [[10.504, 2.699, 2.77], [9.703, 0.03, 9.368], [1.21, 0.451, 0.75], [3.831, 0.317, 9.249], [6.922, 1.545, 9.9], [6.046, 4.534, 2.901]], "O": [[4.455, 4.87, 2.37], [0.575, 2.284, 1.128], [5.927, 8.346, 10.127], [7.156, 1.349, 1.162], [3.504, 3.292, 6.288], [9.513, 3.867, 8.227], [7.151, 2.955, 9.045], [6.56, 5.135, 4.463], [1.409, 4.638, 0.003], [0.076, 2.148, 6.467], [4.967, 6.827, 8.318], [9.451, 5.011, 0.581], [6.588, 9.503, 1.666], [5.41, 0.617, 10.266], [10.373, 1.519, 8.934], [7.401, 0.422, 6.468], [10.337, 10.217, 0.287], [3.419, 2.349, 3.777], [0.576, 6.297, 4.146], [7.647, 5.465, 9.502], [9.065, 5.127, 5.181], [4.685, 0.686, 2.22], [3.105, 2.753, 1.248], [2.105, 0.493, 2.269], [7.857, 0.222, 9.157], [3.789, 6.168, 0.071], [2.471, 6.438, 8.399], [0.463, 1.731, 4.019], [0.08, 6.614, 9.352], [0.212, 10.207, 5.641], [8.833, 2.804, 2.63], [7.521, 2.863, 5.54], [5.199, 7.369, 1.897], [0.489, 6.656, 1.453], [2.703, 6.606, 2.548], [2.452, 0.187, 10.202], [7.388, 0.846, 3.872], [9.314, 9.591, 7.735], [7.778, 7.183, 0.951], [6.142, 2.828, 3.025], [5.187, 1.358, 5.478], [1.602, 3.347, 8.186], [0.918, 8.336, 7.481], [6.996, 4.784, 1.472], [3.985, 4.367, 8.688], [4.333, 9.479, 8.386], [6.762, 8.744, 7.714], [1.129, 4.269, 2.534], [3.843, 1.781, 8.358], [7.312, 4.848, 7.088], [0.459, 5.884, 6.768], [2.428, 0.98, 5.701], [9.628, 7.79, 5.714]], "Si": [[1.69, 3.496, 1.09], [10.179, 6.25, 5.439], [6.808, 1.421, 5.305], [5.846, 0.262, 1.246], [4.047, 6.232, 1.682], [5.425, 8.344, 8.602], [6.397, 8.021, 1.027], [1.236, 6.002, 2.729], [3.207, 3.168, 7.904], [0.814, 1.133, 5.443], [3.835, 5.917, 9.049], [7.69, 10.032, 7.678], [0.101, 2.748, 7.972], [10.358, 8.98, 6.554], [7.572, 4.51, 5.526], [3.678, 1.988, 5.331], [7.929, 5.596, 0.505], [7.926, 4.243, 8.461], [3.307, 1.534, 2.389], [7.462, 2.023, 2.715], [0.984, 6.791, 8.005], [0.204, 5.771, 0.125]]}}, "structure_relaxed_by_dft": {"cubic_cell_side_angstrom": 10.587, "positions_angstrom": {"Al": [[10.501, 2.687, 2.792], [9.715, 0.057, 9.386], [1.218, 0.388, 0.746], [3.812, 0.344, 9.206], [6.92, 1.566, 9.917], [6.053, 4.526, 2.884]], "O": [[4.454, 4.857, 2.382], [0.573, 2.251, 1.165], [5.811, 8.38, 10.157], [7.145, 1.346, 1.187], [3.503, 3.325, 6.26], [9.522, 3.902, 8.192], [7.19, 2.947, 9.025], [6.623, 5.14, 4.415], [1.395, 4.6, 0.011], [0.062, 2.142, 6.476], [4.985, 6.839, 8.316], [9.418, 5.01, 0.549], [6.581, 9.497, 1.655], [5.414, 0.631, 10.262], [10.365, 1.558, 8.965], [7.374, 0.447, 6.501], [10.34, 10.166, 0.284], [3.402, 2.3, 3.78], [0.57, 6.301, 4.134], [7.619, 5.471, 9.467], [9.102, 5.114, 5.208], [4.667, 0.657, 2.199], [3.089, 2.715, 1.259], [2.102, 0.425, 2.264], [7.871, 0.238, 9.168], [3.819, 6.144, 0.082], [2.486, 6.502, 8.428], [0.479, 1.723, 4.035], [0.082, 6.575, 9.346], [0.244, 10.206, 5.66], [8.827, 2.803, 2.654], [7.545, 2.862, 5.508], [5.22, 7.328, 1.921], [0.488, 6.638, 1.44], [2.708, 6.602, 2.547], [2.431, 0.229, 10.155], [7.4, 0.832, 3.894], [9.31, 9.629, 7.724], [7.735, 7.172, 0.897], [6.151, 2.821, 3.067], [5.193, 1.399, 5.486], [1.613, 3.331, 8.175], [0.895, 8.363, 7.538], [6.972, 4.751, 1.421], [3.985, 4.397, 8.66], [4.327, 9.509, 8.343], [6.776, 8.75, 7.76], [1.115, 4.261, 2.532], [3.873, 1.815, 8.323], [7.292, 4.837, 7.061], [0.511, 5.912, 6.763], [2.435, 1.005, 5.762], [9.657, 7.792, 5.72]], "Si": [[1.679, 3.457, 1.103], [10.204, 6.251, 5.45], [6.807, 1.432, 5.314], [5.834, 0.254, 1.235], [4.055, 6.215, 1.699], [5.405, 8.371, 8.599], [6.365, 8.019, 1.02], [1.238, 5.998, 2.721], [3.222, 3.196, 7.876], [0.832, 1.139, 5.466], [3.852, 5.944, 9.056], [7.685, 10.049, 7.695], [0.099, 2.763, 7.968], [10.365, 8.988, 6.562], [7.588, 4.507, 5.504], [3.678, 1.996, 5.34], [7.894, 5.59, 0.473], [7.927, 4.26, 8.43], [3.282, 1.487, 2.395], [7.461, 2.014, 2.75], [1.001, 6.809, 8.022], [0.195, 5.739, 0.126]]}}, "run_times": ["a learned potential's quench at 7 K/ps in LAMMPS, 4 melts to a run, 4 runs (400 to 402 atoms): 3,629 to 4,315 s each on 4 vCPUs (AMD EPYC).", "a learned potential's quench of 6 small cells in LAMMPS (79 atoms): 252 s on 4 vCPUs (AMD EPYC).", "r²SCAN relaxation, 6 runs (79 to 81 atoms): 21 to 43 s each on 16 vCPUs (AMD EPYC, Intel Xeon).", "r²SCAN single point, 6 runs (79 to 81 atoms): 6 to 11 s each on 16 vCPUs (AMD EPYC, Intel Xeon).", "HSE06 single point, 6 runs (79 to 81 atoms): 14 to 33 s each on 16 vCPUs (AMD EPYC, Intel Xeon)."]}